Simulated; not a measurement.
{"material": "amorphous As₃₈Si₁₁Se₅₁", "family": "chalcogenide glasses", "design": {"Ge": 0, "As": 38, "Sb": 0, "Si": 11, "Ga": 0, "chalcogens": {"Se": 100}}, "nominal_atomic_percent": {"As": 38, "Si": 11, "Se": 51.0}, "method": "One small cell of this glass, which a learned potential quenched from the melt. r²SCAN-D3 in the DFT code relaxed the atoms without spin, in a cell whose volume the potential had set, and HSE06 was run on the result. A gap lies between a cell's highest filled and lowest empty levels at Γ. The gap without tail states leaves about four orbitals per hundred atoms out of each band. The formation energy is from the elements' crystals, with no correction. The quench is many orders of magnitude faster than any real melt's, and the glass has no hydrogen or pores, so a deposited film may be denser or lighter. This composition may crystallise or unmix when it is really melted. In tests r²SCAN-D3 lowered the potential's resting cells by 20 to 75 meV/atom, so the potential's structures are approximate.", "check_against_measurements": "None of these values has been checked against measurements.", "atoms_in_the_cell": {"As": 30, "Se": 40, "Si": 8}, "shows_crystalline_order": false, "formation_energy_ev_per_atom": -0.118, "r2scan_gap_ev": 0.55, "r2scan_gap_without_tail_states_ev": 1.899, "hse06_gap_ev": 0.955, "hse06_gap_without_tail_states_ev": 2.4, "relaxation": {"converged": true, "steps": 21, "energy_change_ev": -1.886, "largest_force_left_ev_per_angstrom": 0.045}, "structure_from_the_learned_potential": {"cubic_cell_side_angstrom": 13.399, "positions_angstrom": {"As": [[3.193, 5.416, 5.444], [0.868, 7.075, 7.294], [8.016, 6.1, 9.765], [8.848, 12.045, 7.959], [8.335, 12.947, 2.57], [6.175, 2.842, 10.542], [9.554, 7.634, 12.505], [6.07, 6.618, 4.128], [7.133, 0.052, 4.703], [12.266, 0.01, 6.75], [2.882, 1.15, 10.776], [3.271, 6.499, 7.671], [0.794, 1.809, 1.377], [13.177, 7.307, 12.134], [1.35, 6.918, 4.797], [11.283, 1.304, 8.633], [9.625, 5.676, 3.768], [5.195, 3.463, 12.761], [13.144, 13.143, 0.466], [13.392, 1.532, 3.729], [10.583, 8.974, 0.955], [1.793, 12.29, 11.201], [5.265, 12.566, 3.275], [10.316, 9.447, 10.925], [1.329, 3.81, 5.903], [7.232, 10.985, 12.448], [3.653, 5.315, 12.066], [7.828, 11.321, 5.763], [0.881, 12.798, 8.073], [11.051, 11.26, 7.063]], "Se": [[8.2, 4.469, 5.311], [11.165, 5.962, 12.064], [10.282, 0.829, 0.063], [8.119, 7.481, 3.149], [3.683, 1.17, 3.39], [4.507, 11.721, 8.806], [4.474, 8.049, 2.901], [9.115, 4.119, 1.512], [10.954, 1.515, 3.578], [1.158, 10.525, 7.291], [0.284, 4.819, 7.829], [9.655, 4.681, 8.682], [12.64, 9.01, 10.504], [2.458, 5.414, 0.797], [10.055, 11.164, 4.864], [6.916, 9.488, 10.524], [2.455, 0.727, 6.798], [10.501, 10.894, 12.869], [3.067, 8.891, 10.311], [11.402, 12.953, 10.327], [5.644, 4.721, 2.677], [0.076, 4.991, 4.2], [3.942, 11.289, 4.838], [7.573, 13.021, 11.149], [5.36, 6.865, 12.854], [8.352, 3.108, 11.59], [1.902, 12.059, 0.198], [5.908, 4.951, 9.417], [7.171, 10.861, 2.373], [4.811, 11.187, 12.731], [9.068, 1.008, 7.682], [4.181, 8.561, 6.765], [6.819, 1.019, 1.214], [12.624, 3.519, 0.776], [0.705, 2.266, 10.915], [12.926, 8.501, 0.833], [7.718, 7.461, 7.783], [3.732, 1.566, 12.969], [10.764, 6.935, 5.713], [0.516, 12.564, 3.868]], "Si": [[2.569, 13.13, 4.73], [4.469, 6.271, 1.487], [4.816, 10.35, 10.619], [9.103, 5.919, 6.843], [8.134, 1.148, 12.752], [10.696, 2.563, 1.55], [3.155, 9.949, 8.274], [13.256, 0.242, 11.498]]}}, "structure_relaxed_by_dft": {"cubic_cell_side_angstrom": 13.399, "positions_angstrom": {"As": [[4.03, 5.763, 5.398], [1.342, 6.754, 7.351], [7.466, 5.431, 9.525], [8.664, 11.859, 8.06], [8.267, 13.088, 2.652], [5.873, 2.186, 10.585], [9.947, 6.968, 11.813], [6.169, 6.961, 3.566], [7.391, 0.327, 4.889], [12.043, 0.025, 7.149], [2.607, 0.816, 11.059], [3.843, 6.703, 7.714], [0.601, 1.782, 1.596], [0.184, 7.021, 11.579], [2.013, 7.087, 4.87], [11.015, 1.11, 9.12], [9.722, 6.244, 3.522], [4.898, 3.12, 12.671], [12.757, 13.123, 0.812], [13.161, 1.895, 3.898], [10.769, 7.983, 0.551], [1.537, 11.977, 11.61], [5.256, 13.251, 3.664], [10.522, 9.146, 10.669], [2.294, 3.984, 5.48], [6.992, 10.716, 12.952], [3.427, 4.887, 11.74], [7.871, 11.407, 5.68], [0.668, 12.743, 8.441], [10.939, 11.215, 7.193]], "Se": [[8.181, 4.925, 4.849], [11.712, 5.598, 11.159], [10.496, 1.533, 13.303], [8.187, 7.919, 2.638], [3.368, 2.067, 4.294], [4.6, 11.758, 8.976], [4.556, 8.217, 2.147], [9.315, 4.805, 1.339], [10.765, 2.161, 3.682], [1.251, 10.716, 7.238], [1.022, 4.432, 7.549], [9.346, 4.47, 8.35], [12.874, 8.917, 10.311], [2.486, 5.353, 0.539], [10.155, 11.355, 4.9], [7.014, 9.472, 10.811], [2.174, 0.966, 7.441], [10.348, 10.142, 12.874], [3.147, 8.795, 10.125], [11.147, 12.668, 10.701], [5.818, 4.98, 2.236], [1.025, 5.149, 3.853], [3.85, 11.92, 5.077], [7.67, 12.773, 11.793], [5.181, 6.513, 12.136], [8.076, 2.791, 11.395], [1.455, 11.862, 0.613], [5.6, 3.949, 8.957], [6.401, 11.501, 2.429], [4.58, 10.948, 12.803], [8.85, 0.847, 8.139], [4.19, 8.834, 6.604], [7.218, 1.623, 1.604], [12.843, 3.771, 0.97], [0.407, 1.955, 11.0], [13.11, 7.634, 0.447], [7.156, 7.084, 7.797], [3.484, 1.276, 13.206], [10.51, 7.393, 6.068], [0.448, 12.948, 4.228]], "Si": [[2.34, 0.235, 5.298], [4.512, 6.309, 0.93], [4.867, 10.216, 10.692], [8.936, 6.048, 6.73], [8.252, 1.205, 13.015], [10.756, 3.123, 1.57], [3.209, 10.109, 8.246], [13.027, 13.373, 11.835]]}}, "run_times": ["a learned potential's quench at 0.5 K/ps in LAMMPS, 4 melts to a run, 4 runs (400 atoms): 4,892 to 5,128 s each on 4 vCPUs (AMD EPYC, Intel Xeon).", "a learned potential's quench of 6 small cells in LAMMPS (79 atoms): 142 s on 4 vCPUs (AMD EPYC).", "r²SCAN-D3 relaxation, 6 runs (78 to 80 atoms): 109 to 578 s each on 16 vCPUs (AMD EPYC, Intel Xeon).", "r²SCAN-D3 single point, 6 runs (78 to 80 atoms): 7 to 24 s each on 16 vCPUs (AMD EPYC, Intel Xeon).", "HSE06 single point, 6 runs (78 to 80 atoms): 28 to 75 s each on 16 vCPUs (AMD EPYC)."]}